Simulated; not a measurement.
{"material": "P-3m1 Ta₂C(01-11) on P31c Si₃N₄(10-10)", "family": "metals on semiconductors and insulators", "design": {"substrate": "Si3N4 P31c", "film": "Ta2C", "fit": 1}, "method": "One abrupt interface between two stoichiometric slabs in vacuum, at 0 K, with the film strained to the substrate. Indices are on the axes of each space group's standard setting. Each crystal was relaxed beforehand in r²SCAN+rVV10 in VASP. The learned potential PET-MAD ranked its faces and endings, and with D3 chose the arrangement, and but for magnetic metals and some other magnets set the film's thinning and inner displacements and each slab's far face, which DFT holds as they are. r²SCAN+rVV10 in our DFT code (PAW, 480 eV, dipole correction) relaxed up to 6 Å on each side of the interface, and the same atoms of each slab alone, for up to three pairs of endings. The values are those of the pair with the highest work of separation less the cost of its two cuts, which is the potential's less what the bare slabs gain in DFT. Band edges are those of the unstrained bulk crystals in HSE06, plus any spin–orbit shift from r²SCAN in VASP, lined up by the atoms' potentials in each slab's middle, and followed to the interface along any field there.", "check_against_measurements": {"summary": "The barriers were compared with published measurements on 249 pairs, whatever face was measured and with a pair's two barriers related by its measured gap, and were 0.45 eV off for electrons and 0.53 for holes (root mean square), with the largest misses on wide gaps. Their differences between two substrates under one metal beat predicting none, though for electrons only narrowly without the gaps of over 5 eV, but those between two metals on one substrate didn't: they were 0.44 eV off against 0.38, though 70% of those measured at 0.2 eV or more had the right sign. The works were compared with those of 62 pairs, mostly from liquid drops on ceramics or glass and then raised by 28% (the median by which the solid metals' calculated surface energies exceed their liquids' measured surface tensions), and were 0.76 J/m² too high on average, most of all on nitrides, SiC and diamond, and their differences were worse than predicting none (1.04 against 0.54 J/m²). The dipole is unchecked. Where two metals' barriers were calculated to differ by 0.65 eV or more, the measured difference was typically a third of that, so a ranking of metals is the calculation's, and may not hold in real contacts. The 25 electron barriers that were calculated at 0.6 eV or less, with 1.5 eV or more for holes, were 0.5 eV too low on average. About a fifth of the library was added after this comparison: most of its magnets, ordered alloys and semimetals, every crystal of over 24 atoms, and those with Pr, Nd or a noble gas. Eleven electron barriers with those metals, seven of them Cr's, were then 0.77 eV off, or 0.43 without Cr on BN, which was 2.2 eV too low. Three more were stopped unfinished.", "properties": {"electron barrier": {"bar": "missed, with an error in a change of substrate of 0.63 eV, against a bar of 0.40 and 1.31 for predicting no change", "least_change_taken_as_resolved": "0.65 eV"}, "hole barrier": {"bar": "missed, with an error in a change of substrate of 0.80 eV, against a bar of 0.40 and 1.71 for predicting no change", "least_change_taken_as_resolved": "0.8 eV"}}, "failed": {"a barrier's change between two metals on one substrate": "an error of 0.44 eV, against a bar of 0.40 and 0.38 for predicting no change", "work of separation": "an error in a change of 1.04 J/m², against a bar of 0.45 and 0.54 for predicting no change"}}, "known_limit": "Against measurements of liquid metals on crystals with a gap, this method's works of separation did worse than predicting no change. They are those of ideal, clean faces, and can be many times the measured ones, above all on diamond, SiC and nitrides.", "warnings": ["Only those faces of Si₃N₄ that have small cells were tried, so it may have one of lower energy.", "Nothing tests how far the two crystals would react in time, or whether this interface could be grown. Other faces, endings or oxygen contents can give very different values."], "caution": "Some of these results are doubtful; see the notes after them.", "substrate": {"formula": "Si3N4", "space_group": "P31c", "lattice_lengths_A": [7.744, 7.744, 5.614], "face": "(10-10)", "cells_in_the_ending": 1, "outer_planes_before_relaxing": "N₂, Si₂N at 0.5 Å, Si at 1.1 Å, Si at 1.7 Å (the cut goes through a plane of N₄, and leaves it partly filled, with N₂)", "on_the_relaxed_bare_face": "each element's outermost atom lies at a depth of 0.0 Å for N and 0.7 Å for Si", "hse06_gap_eV": 6.14, "r2scan_rvv10_gap_without_spin_orbit_coupling_eV": 5.31, "spin_orbit_coupling_included": false, "bare_ionisation_energy_eV": 8.44, "bare_electron_affinity_eV": 2.29}, "film": {"formula": "Ta2C", "space_group": "P-3m1", "lattice_lengths_A": [3.103, 3.103, 4.935], "face": "(01-11)", "cells_in_the_ending": 1, "outer_planes_before_relaxing": "TaC, Ta at 0.4 Å, TaC at 2.5 Å, Ta at 2.7 Å", "on_the_relaxed_bare_face": "each element's outermost atom lies at a depth of 0.0 Å for C and 0.1 Å for Ta", "note": "The lattice lengths are the unstrained crystal's, and the bare levels the strained film's.", "bare_work_function_eV": 4.55}, "fit": "5 cells of Ta₂C(01-11) on 2 of Si₃N₄(10-10), with [5-4-13] along [1-213], in 86.9 Å² and 243 atoms; the film is strained by −0.1% and −0.2% in the plane and +0.2% along its normal", "values": {"electron_barrier_eV": 3.43, "hole_barrier_eV": 2.71, "work_of_separation_J_per_m2": 3.11, "shortest_distance_across_A": 2.16, "interface_dipole_eV": -1.17}, "standard_errors": {}, "definitions": {"electron_barrier_eV": "The substrate's conduction edge less the Fermi level.", "hole_barrier_eV": "The Fermi level less the substrate's valence edge.", "work_of_separation_J_per_m2": "The energy to part the interface into two relaxed slabs, with the film still strained.", "shortest_distance_across_A": "The shortest distance between an atom of the substrate and one of the film.", "interface_dipole_eV": "How far joining raises the film's levels against the substrate's, from where a common vacuum level puts them."}, "search": ["the learned potential PET-MAD, with D3's dispersion, relaxed 32 placings of 2 pairs of endings, and has a work of separation of 3.20 J/m² for this one", "Si₃N₄ ends, before relaxing and in one cell of its face, in N₂, Si₂N at 0.5 Å, Si at 1.1 Å, Si at 1.7 Å (the cut goes through a plane of N₄, and leaves it partly filled, with N₂)", "Ta₂C ends, before relaxing and in one cell of its face, in TaC, Ta at 0.4 Å, TaC at 2.5 Å, Ta at 2.7 Å"], "other_endings": ["in the same DFT with Si₃N₄ ending in Si, SiN at 0.7 Å, N₄ at 1.2 Å, Si at 1.7 Å (the cut goes through a plane of Si₂, and leaves it partly filled, with Si), which ranks 0.49 J/m² behind: electron barrier 3.51 eV, hole barrier 2.63 eV, dipole +0.52 eV and work of separation 2.39 J/m², with a bare ionisation energy of 6.66 eV for Si₃N₄ and C–Si nearest across (its joined cell's furthest atom, of Si, moved 0.82 Å; less sure, for states deep in a bare slab's gap)"], "bonding": "shortest distance across 2.16 Å (Ta–N, the film's atom first); contacts within 1.17 times their covalent radii and 0.7 Å of both atoms' shortest: Ta–N 18.4 per nm² at 2.16–2.67 Å, Ta–Si 9.2 per nm² at 2.35–2.91 Å", "structure": {"cell_A": [[5.614, 7.744, 0.0], [-5.614, 7.744, 0.0], [0.0, 0.0, 44.8]], "symbols": "N N N Si Si Si Si N N N N N Si Si Si Si N N N N N Si Si Si Si N N N N N N Si Si Si Si N N N N N Si Si Si Si N N N N N Si Si Si Si N N N N N N Si Si Si Si N N N N N Si Si Si Si N N N N N Si Si Si Si N N N N N N Si Si Si Si N N N N N Si Si Si Si N N N N N Si Si Si Si N N N N N N Si Si Si Si N N N N N Si Si Si Si N N N N N Si Si Si Si N N N N N N Si Si Si Si N N N N N Si Si Si Si N N N N N Si Si Si Si N N N Ta C Ta Ta C Ta Ta C Ta Ta C Ta Ta C Ta Ta C Ta Ta C Ta Ta C Ta Ta C Ta Ta C Ta Ta C Ta Ta C Ta Ta C Ta Ta C Ta Ta C Ta Ta C Ta Ta C Ta Ta C Ta Ta C Ta Ta C Ta Ta C Ta Ta C Ta Ta C Ta Ta C Ta Ta C Ta", "substrate_atoms": 168, "positions_from_the_learned_potential_A": [[2.78, 3.97, 7.29], [0.84, 6.24, 6.71], [-4.1, 9.03, 6.89], [0.68, 7.75, 7.4], [1.84, 5.33, 7.59], [1.75, 2.57, 7.9], [-1.45, 11.32, 8.56], [0.14, 2.8, 8.8], [-2.6, 10.15, 9.1], [-0.17, 7.74, 8.94], [1.54, 5.55, 9.26], [-1.34, 12.81, 9.46], [-0.02, 13.92, 9.72], [-0.03, 9.18, 9.99], [2.8, 5.23, 10.38], [-2.83, 9.98, 10.75], [-4.17, 8.93, 10.96], [-1.27, 9.4, 11.25], [2.49, 3.85, 11.35], [0.18, 6.54, 11.41], [2.99, 6.52, 11.5], [1.59, 7.45, 11.86], [4.45, 6.43, 12.45], [-1.17, 9.37, 12.99], [2.81, 4.09, 13.02], [-1.28, 12.64, 13.26], [-2.59, 10.2, 13.55], [1.64, 7.74, 13.57], [4.45, 7.74, 13.57], [0.22, 2.45, 13.59], [1.53, 4.9, 13.87], [-0.0, 11.84, 14.12], [-3.97, 9.37, 14.15], [1.64, 6.43, 14.69], [4.45, 7.43, 15.27], [0.22, 6.5, 15.68], [3.02, 6.54, 15.7], [-0.32, 11.62, 15.8], [-4.08, 9.43, 15.88], [-1.28, 8.9, 16.18], [-0.0, 10.05, 16.46], [-0.0, 12.97, 16.84], [-2.81, 9.09, 17.0], [2.81, 6.17, 17.39], [1.53, 5.03, 17.66], [-1.28, 13.3, 17.96], [2.49, 7.74, 18.04], [0.22, 2.66, 18.14], [-2.59, 10.37, 18.16], [1.64, 3.56, 18.58], [-1.17, 10.3, 19.15], [-1.17, 13.24, 19.7], [-2.81, 7.97, 19.73], [-1.28, 8.77, 19.97], [3.02, 6.32, 20.25], [1.64, 3.87, 20.28], [-1.16, 11.62, 20.28], [0.22, 6.32, 20.3], [-4.08, 8.77, 20.58], [-0.0, 7.97, 20.82], [1.64, 5.5, 20.85], [1.66, 2.56, 21.36], [-1.13, 11.31, 21.96], [0.24, 2.65, 22.35], [-2.55, 10.39, 22.34], [-0.3, 7.76, 22.53], [1.49, 5.54, 22.57], [-1.27, 12.77, 22.88], [-0.0, 13.92, 23.22], [0.07, 9.11, 23.54], [2.8, 5.25, 23.63], [-2.77, 9.99, 23.99], [-4.04, 8.87, 24.26], [-1.21, 9.55, 24.63], [2.51, 3.84, 24.63], [0.13, 6.53, 24.91], [2.96, 6.53, 24.74], [1.6, 7.39, 25.45], [4.25, 6.52, 25.87], [-0.97, 9.49, 26.33], [2.77, 4.05, 26.25], [3.76, 5.28, 27.02], [-2.34, 10.35, 27.12], [-1.44, 7.92, 26.89], [-2.83, 3.97, 7.29], [0.84, 13.99, 6.71], [1.52, 9.03, 6.89], [-4.94, 7.75, 7.4], [-3.77, 5.33, 7.59], [1.75, 10.31, 7.9], [-1.45, 3.57, 8.56], [0.14, 10.54, 8.8], [3.02, 10.15, 9.1], [5.45, 7.74, 8.94], [1.54, 13.3, 9.26], [-1.34, 5.07, 9.46], [-0.02, 6.18, 9.72], [-0.03, 1.43, 9.99], [-2.82, 5.23, 10.38], [2.79, 9.98, 10.75], [1.44, 8.93, 10.96], [4.35, 9.4, 11.25], [2.49, 11.59, 11.35], [0.18, 14.29, 11.41], [-2.62, 6.52, 11.5], [-4.03, 7.45, 11.86], [-1.17, 6.43, 12.45], [-1.17, 1.63, 12.99], [-2.81, 4.09, 13.02], [-1.28, 4.9, 13.26], [3.02, 10.2, 13.55], [-3.97, 7.74, 13.57], [-1.16, 7.74, 13.57], [0.22, 10.2, 13.59], [1.53, 12.64, 13.87], [-0.0, 4.09, 14.12], [1.64, 9.37, 14.15], [-3.97, 6.43, 14.69], [-1.17, 7.43, 15.27], [0.22, 14.24, 15.68], [-2.59, 6.54, 15.7], [-0.32, 3.87, 15.8], [1.53, 9.43, 15.88], [4.34, 8.9, 16.18], [-0.0, 2.3, 16.46], [-0.0, 5.22, 16.84], [2.81, 9.09, 17.0], [-2.81, 6.17, 17.39], [1.53, 12.77, 17.66], [-1.28, 5.56, 17.96], [-3.12, 7.74, 18.04], [0.22, 10.41, 18.14], [3.02, 10.37, 18.16], [1.64, 11.3, 18.58], [-1.17, 2.56, 19.15], [-1.17, 5.5, 19.7], [2.81, 7.97, 19.73], [4.34, 8.77, 19.97], [-2.59, 6.32, 20.25], [1.64, 11.62, 20.28], [-1.16, 3.87, 20.28], [0.22, 14.07, 20.3], [1.53, 8.77, 20.58], [-0.0, 0.22, 20.82], [-3.97, 5.5, 20.85], [1.66, 10.3, 21.38], [-1.16, 3.58, 21.97], [0.26, 10.39, 22.39], [3.03, 10.41, 22.42], [5.29, 7.72, 22.51], [1.51, 13.27, 22.62], [-1.29, 5.04, 22.9], [-0.02, 6.19, 23.19], [0.06, 1.35, 23.46], [-2.81, 5.23, 23.74], [2.85, 10.01, 24.1], [1.55, 8.91, 24.46], [-1.18, 1.73, 24.59], [2.67, 11.59, 24.84], [0.13, 14.29, 24.96], [-2.69, 6.53, 24.85], [-4.03, 7.54, 25.44], [-1.31, 6.57, 25.86], [-0.81, 1.51, 26.23], [-2.54, 4.02, 26.49], [-1.55, 5.36, 27.1], [-1.58, 2.71, 27.22], [4.02, 7.87, 26.89], [-0.29, 5.57, 38.06], [1.16, 13.31, 38.09], [2.65, 11.76, 37.79], [1.0, 13.31, 35.79], [2.53, 11.77, 35.67], [-1.56, 5.57, 35.48], [2.28, 11.76, 33.49], [-1.8, 5.58, 33.29], [-0.26, 4.04, 33.1], [-2.02, 5.58, 31.07], [-0.48, 4.04, 30.9], [1.02, 11.78, 30.83], [-0.61, 4.06, 28.7], [0.86, 2.48, 28.62], [-3.37, 5.54, 28.45], [-0.29, 8.67, 38.06], [-4.45, 8.67, 38.09], [-2.97, 7.12, 37.79], [-4.61, 8.66, 35.79], [-3.09, 7.12, 35.67], [-1.56, 8.67, 35.48], [-3.34, 7.11, 33.49], [-1.8, 8.67, 33.29], [-0.26, 7.14, 33.1], [-2.03, 8.67, 31.07], [-0.5, 7.14, 30.91], [-4.56, 7.14, 30.77], [-0.64, 7.11, 28.71], [0.9, 5.62, 28.56], [-3.38, 8.62, 28.07], [-0.29, 11.76, 38.06], [1.16, 4.02, 38.09], [-2.97, 10.21, 37.79], [1.0, 4.02, 35.79], [-3.09, 10.22, 35.67], [-1.56, 11.77, 35.48], [-3.34, 10.21, 33.49], [-1.8, 11.77, 33.29], [-0.26, 10.24, 33.1], [-2.03, 11.77, 31.13], [-0.49, 10.21, 30.95], [1.04, 2.48, 30.8], [-0.64, 10.26, 28.77], [0.86, 8.69, 28.56], [2.28, 4.02, 28.57], [-0.29, 14.86, 38.06], [1.16, 7.12, 38.09], [2.65, 5.57, 37.79], [1.0, 7.12, 35.79], [2.53, 5.57, 35.67], [4.06, 7.12, 35.48], [2.28, 5.56, 33.49], [3.81, 7.13, 33.29], [-0.26, 13.33, 33.1], [3.58, 7.13, 31.09], [-0.5, 13.34, 30.96], [1.04, 5.61, 30.79], [-0.66, 13.3, 28.81], [0.75, 11.79, 28.62], [2.28, 7.19, 28.18], [-0.29, 2.47, 38.06], [1.16, 10.21, 38.09], [2.65, 8.66, 37.79], [1.0, 10.21, 35.79], [2.53, 8.67, 35.67], [-1.56, 2.48, 35.48], [2.28, 8.66, 33.49], [3.81, 10.22, 33.29], [-0.26, 0.94, 33.1], [3.59, 10.23, 31.09], [-0.49, 0.93, 30.93], [1.04, 8.67, 30.77], [-0.64, 0.92, 28.77], [-4.82, 7.08, 28.56], [2.26, 10.29, 28.5]], "relaxed_positions_A": [[2.78, 3.97, 7.29], [0.84, 6.24, 6.71], [-4.1, 9.03, 6.89], [0.68, 7.75, 7.4], [1.84, 5.33, 7.59], [1.75, 2.57, 7.9], [-1.45, 11.32, 8.56], [0.14, 2.8, 8.8], [-2.6, 10.15, 9.1], [-0.17, 7.74, 8.94], [1.54, 5.55, 9.26], [-1.34, 12.81, 9.46], [-0.02, 13.92, 9.72], [-0.03, 9.18, 9.99], [2.8, 5.23, 10.38], [-2.83, 9.98, 10.75], [-4.17, 8.93, 10.96], [-1.27, 9.4, 11.25], [2.49, 3.85, 11.35], [0.18, 6.54, 11.41], [2.99, 6.52, 11.5], [1.59, 7.45, 11.86], [4.45, 6.43, 12.45], [-1.17, 9.37, 12.99], [2.81, 4.09, 13.02], [-1.28, 12.64, 13.26], [-2.59, 10.2, 13.55], [1.64, 7.74, 13.57], [4.45, 7.74, 13.57], [0.22, 2.45, 13.59], [1.53, 4.9, 13.87], [-0.0, 11.84, 14.12], [-3.97, 9.37, 14.15], [1.64, 6.43, 14.69], [4.45, 7.43, 15.27], [0.22, 6.5, 15.68], [3.02, 6.54, 15.7], [-0.32, 11.62, 15.8], [-4.08, 9.43, 15.88], [-1.28, 8.9, 16.18], [-0.0, 10.05, 16.46], [-0.0, 12.97, 16.84], [-2.81, 9.09, 17.0], [2.81, 6.17, 17.39], [1.53, 5.03, 17.66], [-1.28, 13.3, 17.96], [2.49, 7.74, 18.04], [0.22, 2.66, 18.14], [-2.59, 10.37, 18.16], [1.64, 3.56, 18.58], [-1.17, 10.3, 19.15], [-1.17, 13.24, 19.7], [-2.81, 7.97, 19.73], [-1.28, 8.77, 19.97], [3.02, 6.32, 20.25], [1.64, 3.87, 20.28], [-1.16, 11.62, 20.28], [0.22, 6.32, 20.3], [-4.08, 8.77, 20.58], [-0.0, 7.97, 20.82], [1.64, 5.5, 20.85], [1.66, 2.56, 21.37], [-1.14, 11.31, 21.97], [0.24, 2.64, 22.35], [-2.55, 10.39, 22.35], [-0.29, 7.76, 22.53], [1.49, 5.55, 22.58], [-1.27, 12.78, 22.88], [-0.0, 13.92, 23.24], [0.06, 9.12, 23.56], [2.8, 5.26, 23.65], [-2.78, 10.01, 24.02], [-4.04, 8.89, 24.3], [-1.22, 9.55, 24.64], [2.51, 3.85, 24.65], [0.13, 6.53, 24.91], [2.96, 6.53, 24.75], [1.59, 7.4, 25.47], [4.25, 6.51, 25.9], [-1.0, 9.52, 26.36], [2.65, 4.09, 26.29], [3.74, 5.29, 27.05], [-2.33, 10.38, 27.17], [-1.44, 7.94, 26.89], [-2.83, 3.97, 7.29], [0.84, 13.99, 6.71], [1.52, 9.03, 6.89], [-4.94, 7.75, 7.4], [-3.77, 5.33, 7.59], [1.75, 10.31, 7.9], [-1.45, 3.57, 8.56], [0.14, 10.54, 8.8], [3.02, 10.15, 9.1], [5.45, 7.74, 8.94], [1.54, 13.3, 9.26], [-1.34, 5.07, 9.46], [-0.02, 6.18, 9.72], [-0.03, 1.43, 9.99], [-2.82, 5.23, 10.38], [2.79, 9.98, 10.75], [1.44, 8.93, 10.96], [4.35, 9.4, 11.25], [2.49, 11.59, 11.35], [0.18, 14.29, 11.41], [-2.62, 6.52, 11.5], [-4.03, 7.45, 11.86], [-1.17, 6.43, 12.45], [-1.17, 1.63, 12.99], [-2.81, 4.09, 13.02], [-1.28, 4.9, 13.26], [3.02, 10.2, 13.55], [-3.97, 7.74, 13.57], [-1.16, 7.74, 13.57], [0.22, 10.2, 13.59], [1.53, 12.64, 13.87], [-0.0, 4.09, 14.12], [1.64, 9.37, 14.15], [-3.97, 6.43, 14.69], [-1.17, 7.43, 15.27], [0.22, 14.24, 15.68], [-2.59, 6.54, 15.7], [-0.32, 3.87, 15.8], [1.53, 9.43, 15.88], [4.34, 8.9, 16.18], [-0.0, 2.3, 16.46], [-0.0, 5.22, 16.84], [2.81, 9.09, 17.0], [-2.81, 6.17, 17.39], [1.53, 12.77, 17.66], [-1.28, 5.56, 17.96], [-3.12, 7.74, 18.04], [0.22, 10.41, 18.14], [3.02, 10.37, 18.16], [1.64, 11.3, 18.58], [-1.17, 2.56, 19.15], [-1.17, 5.5, 19.7], [2.81, 7.97, 19.73], [4.34, 8.77, 19.97], [-2.59, 6.32, 20.25], [1.64, 11.62, 20.28], [-1.16, 3.87, 20.28], [0.22, 14.07, 20.3], [1.53, 8.77, 20.58], [-0.0, 0.22, 20.82], [-3.97, 5.5, 20.85], [1.66, 10.3, 21.39], [-1.16, 3.57, 21.98], [0.25, 10.39, 22.39], [3.03, 10.41, 22.43], [5.32, 7.72, 22.51], [1.51, 13.26, 22.62], [-1.29, 5.04, 22.89], [-0.02, 6.19, 23.2], [0.07, 1.35, 23.47], [-2.81, 5.23, 23.75], [2.85, 10.01, 24.11], [1.54, 8.92, 24.46], [-1.18, 1.71, 24.6], [2.66, 11.59, 24.84], [0.12, 14.29, 24.98], [-2.68, 6.55, 24.83], [-4.03, 7.51, 25.46], [-1.31, 6.58, 25.86], [-0.8, 1.49, 26.24], [-2.56, 4.01, 26.51], [-1.59, 5.36, 27.08], [-1.59, 2.7, 27.2], [3.99, 7.87, 26.91], [-0.31, 5.57, 38.07], [1.15, 13.32, 38.11], [2.63, 11.77, 37.8], [0.99, 13.32, 35.81], [2.51, 11.77, 35.68], [-1.57, 5.58, 35.5], [2.26, 11.76, 33.5], [-1.82, 5.58, 33.31], [-0.28, 4.05, 33.12], [-2.04, 5.59, 31.1], [-0.5, 4.04, 30.91], [1.01, 11.79, 30.85], [-0.65, 4.08, 28.7], [0.82, 2.49, 28.67], [-3.37, 5.56, 28.44], [-0.31, 8.67, 38.07], [-4.47, 8.67, 38.11], [-2.98, 7.12, 37.8], [-4.63, 8.67, 35.81], [-3.1, 7.12, 35.68], [-1.57, 8.68, 35.5], [-3.35, 7.12, 33.5], [-1.82, 8.68, 33.31], [-0.28, 7.14, 33.12], [-2.06, 8.67, 31.1], [-0.51, 7.14, 30.92], [-4.57, 7.15, 30.79], [-0.67, 7.13, 28.74], [0.84, 5.65, 28.6], [-3.38, 8.59, 28.09], [-0.31, 11.77, 38.07], [1.15, 4.02, 38.11], [-2.98, 10.22, 37.8], [0.99, 4.02, 35.81], [-3.1, 10.22, 35.68], [-1.57, 11.77, 35.5], [-3.35, 10.21, 33.5], [-1.82, 11.78, 33.31], [-0.28, 10.24, 33.12], [-2.05, 11.78, 31.16], [-0.49, 10.21, 30.98], [1.03, 2.46, 30.8], [-0.68, 10.26, 28.83], [0.82, 8.69, 28.61], [2.27, 4.02, 28.61], [-0.31, 14.87, 38.07], [1.15, 7.12, 38.11], [2.63, 5.57, 37.8], [0.99, 7.12, 35.81], [2.51, 5.58, 35.68], [4.04, 7.13, 35.5], [2.26, 5.57, 33.5], [3.8, 7.13, 33.31], [-0.28, 13.34, 33.12], [3.56, 7.14, 31.12], [-0.5, 13.35, 30.97], [1.05, 5.61, 30.81], [-0.68, 13.3, 28.84], [0.73, 11.79, 28.66], [2.27, 7.22, 28.17], [-0.31, 2.48, 38.07], [1.15, 10.22, 38.11], [2.63, 8.67, 37.8], [0.99, 10.22, 35.81], [2.51, 8.67, 35.68], [-1.57, 2.48, 35.5], [2.26, 8.66, 33.5], [3.8, 10.23, 33.31], [-0.28, 0.95, 33.12], [3.57, 10.25, 31.11], [-0.51, 0.94, 30.94], [1.03, 8.66, 30.79], [-0.68, 0.95, 28.78], [-4.85, 7.08, 28.59], [2.25, 10.29, 28.49]], "largest_force_eV_per_A": 0.036}, "notes_on_the_results": {"warnings": ["Si₃N₄'s bare levels, and so the dipole, are those of its partly filled plane, and may be far from a real surface's. So may the line-up, where the crystals hardly bond.", "Alone, the slab of Si₃N₄ has rearranged, moving an atom of N by 1.2 Å. Its bare levels are that slab's, and the work is measured against it."]}, "run_times": ["structure search with the learned potential PET-MAD and D3 (243 atoms): 953 s on 16 vCPUs (AMD EPYC).", "r²SCAN+rVV10 potentials and edges of a bulk crystal in our DFT code (28 atoms): 8 s on 16 vCPUs (AMD EPYC).", "HSE06 band edges of a bulk crystal in our DFT code (28 atoms): 12 s on 16 vCPUs (AMD EPYC).", "r²SCAN+rVV10 relaxation of a slab in our DFT code, 5 runs (75 to 243 atoms): 72 to 710 s each on 16 vCPUs (AMD EPYC, Intel Xeon).", "r²SCAN+rVV10 single point of a slab in our DFT code, 2 runs (243 atoms): 198 to 285 s each on 60 vCPUs (Intel Xeon).", "r²SCAN+rVV10 single point of a slab in our DFT code, 3 runs (75 to 168 atoms): 82 to 148 s each on 16 vCPUs (AMD EPYC)."]}